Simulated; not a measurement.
{"series": "Adsorption of compounds of B on bare monoclinic ZrO₂(-111)", "what_changes": "the ligands", "about": "These values are gathered from the members' own records, and the series may have further members that aren't given here. A pair of members is compared in the methods that have both. The methods disagree on it if two put it in opposite orders, each by more than any stated margin, and it's otherwise too close to tell if one is within that margin. Signs are counted likewise. A percentage is null where the mean size is within the margin. Agreement between methods doesn't show that they're right.", "quantities": [{"quantity": "adsorption energy, in eV", "methods_and_checks": ["Plane-wave PAW DFT, with one adsorbate in a periodic slab's cell. A learned potential proposed the poses, r²SCAN+rVV10 relaxed the best, and the other functionals took its lowest structure, which they relaxed again on metals and left as it was elsewhere, so another form may be lower in them. Each value is for the lowest structure found in which the adsorbate stays whole, counted from the clean slab and the free adsorbate, and is negative for binding. A member that reacted in every start, or in effect in its lowest structure, is missing. Reactions weren't searched for and no barrier was calculated, so a member with no remark on a lower product may be only metastable too. Members can also differ in their cell, as each one's coverage shows, and unlike surfaces in their slab's thickness and in how fully they're ended."], "members": [{"member": "BH3", "note": "0.8 per nm²; B bonded to the surface's O at 1.48 Å; counted from the monomer, though its vapour can be largely dimers; its class is unchecked against measurements", "r²SCAN+rVV10": -2.4, "rev-vdW-DF2": -2.21, "RPBE-D3": -2.07, "HSE06-D3": -2.54, "ωB97M-V": -2.3}, {"member": "BF3", "note": "0.8 per nm²; B bonded to the surface's O at 1.41 Å; its class is unchecked against measurements", "r²SCAN+rVV10": -2.48, "rev-vdW-DF2": -2.1, "RPBE-D3": -1.7, "HSE06-D3": -2.37, "ωB97M-V": -2.54}, {"member": "BCl3", "note": "0.8 per nm²; B bonded to the surface's O at 1.37 Å; its class is unchecked against measurements", "r²SCAN+rVV10": -2.87, "rev-vdW-DF2": -2.53, "RPBE-D3": -2.24, "HSE06-D3": -3.08, "ωB97M-V": -3.01}, {"member": "BMe3", "note": "0.8 per nm²; B bonded to the surface's O at 1.58 Å; its class is unchecked against measurements", "r²SCAN+rVV10": -1.39, "rev-vdW-DF2": -1.13, "RPBE-D3": -0.97, "HSE06-D3": -1.58, "ωB97M-V": -1.47}], "agreement": {"margin": 0.05, "all methods": {"on_each_member's_sign": {"agree": 4, "disagree": 0}, "on_each_pair's_order": {"agree": 5, "disagree": 1}}, "rev-vdW-DF2 against r²SCAN+rVV10": {"on_each_member's_sign": {"agree": 4, "disagree": 0}, "on_each_pair's_order": {"agree": 5, "disagree": 1}, "mean_difference": 0.293, "mean_absolute_difference_as_percent_of_the_mean_size": 12.8, "mean_absolute_difference_in_changes_between_members_as_percent_of_their_mean_size": 14.4}, "RPBE-D3 against r²SCAN+rVV10": {"on_each_member's_sign": {"agree": 4, "disagree": 0}, "on_each_pair's_order": {"agree": 5, "disagree": 1}, "mean_difference": 0.54, "mean_absolute_difference_as_percent_of_the_mean_size": 23.6, "mean_absolute_difference_in_changes_between_members_as_percent_of_their_mean_size": 34.5}, "HSE06-D3 against r²SCAN+rVV10": {"on_each_member's_sign": {"agree": 4, "disagree": 0}, "on_each_pair's_order": {"agree": 5, "disagree": 1}, "mean_difference": -0.108, "mean_absolute_difference_as_percent_of_the_mean_size": 7.1, "mean_absolute_difference_in_changes_between_members_as_percent_of_their_mean_size": 22.3}, "ωB97M-V against r²SCAN+rVV10": {"on_each_member's_sign": {"agree": 4, "disagree": 0}, "on_each_pair's_order": {"agree": 6, "disagree": 0}, "mean_difference": -0.045, "mean_absolute_difference_as_percent_of_the_mean_size": 4.2, "mean_absolute_difference_in_changes_between_members_as_percent_of_their_mean_size": 16.4}}}]}